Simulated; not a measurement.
{"material": "P6₃/mmc Lu(10-10) on Pnma GeS(100)", "family": "metals on semiconductors and insulators", "design": {"substrate": "GeS", "film": "Lu", "fit": 1}, "method": "One abrupt interface between two stoichiometric slabs in vacuum, at 0 K, with the film strained to the substrate. Indices are on the axes of each space group's standard setting. Each crystal was relaxed beforehand in r²SCAN+rVV10 in VASP. The learned potential PET-MAD ranked its faces and endings, and with D3 chose the arrangement, and but for magnetic metals and some other magnets set the film's thinning and inner displacements and each slab's far face, which DFT holds as they are. r²SCAN+rVV10 in our DFT code (PAW, 480 eV, dipole correction) relaxed up to 6 Å on each side of the interface, and the same atoms of each slab alone, for up to three pairs of endings. The values are those of the pair with the highest work of separation less the cost of its two cuts, which is the potential's less what the bare slabs gain in DFT. Band edges are those of the unstrained bulk crystals in HSE06, plus any spin–orbit shift from r²SCAN in VASP, lined up by the atoms' potentials in each slab's middle, and followed to the interface along any field there.", "check_against_measurements": {"summary": "The barriers were compared with published measurements on 249 pairs, whatever face was measured and with a pair's two barriers related by its measured gap, and were 0.45 eV off for electrons and 0.53 for holes (root mean square), with the largest misses on wide gaps. Their differences between two substrates under one metal beat predicting none, though for electrons only narrowly without the gaps of over 5 eV, but those between two metals on one substrate didn't: they were 0.44 eV off against 0.38, though 70% of those measured at 0.2 eV or more had the right sign. The works were compared with those of 62 pairs, mostly from liquid drops on ceramics or glass and then raised by 28% (the median by which the solid metals' calculated surface energies exceed their liquids' measured surface tensions), and were 0.76 J/m² too high on average, most of all on nitrides, SiC and diamond, and their differences were worse than predicting none (1.04 against 0.54 J/m²). The dipole is unchecked. Where two metals' barriers were calculated to differ by 0.65 eV or more, the measured difference was typically a third of that, so a ranking of metals is the calculation's, and may not hold in real contacts. The 25 electron barriers that were calculated at 0.6 eV or less, with 1.5 eV or more for holes, were 0.5 eV too low on average. About a fifth of the library was added after this comparison: most of its magnets, ordered alloys and semimetals, every crystal of over 24 atoms, and those with Pr, Nd or a noble gas. Eleven electron barriers with those metals, seven of them Cr's, were then 0.77 eV off, or 0.43 without Cr on BN, which was 2.2 eV too low. Three more were stopped unfinished.", "properties": {"electron barrier": {"bar": "missed, with an error in a change of substrate of 0.63 eV, against a bar of 0.40 and 1.31 for predicting no change", "least_change_taken_as_resolved": "0.65 eV"}, "hole barrier": {"bar": "missed, with an error in a change of substrate of 0.80 eV, against a bar of 0.40 and 1.71 for predicting no change", "least_change_taken_as_resolved": "0.8 eV"}}, "failed": {"a barrier's change between two metals on one substrate": "an error of 0.44 eV, against a bar of 0.40 and 0.38 for predicting no change", "work of separation": "an error in a change of 1.04 J/m², against a bar of 0.45 and 0.54 for predicting no change"}}, "known_limit": "Against measurements of liquid metals on crystals with a gap, this method's works of separation did worse than predicting no change. They are those of ideal, clean faces, and can be many times the measured ones, above all on diamond, SiC and nitrides. Where our DFT code holds a lanthanide's 4f shell in the core, it uses pslibrary's PAW files with an added f projector. That projector was set by agreement with VASP, so a repeat in VASP isn't wholly independent.", "warnings": ["The 4f electrons of Lu are held in the core, as for a trivalent atom, by pslibrary's PAW files with an added f projector that was set by agreement with VASP.", "Nothing tests how far the two crystals would react in time, or whether this interface could be grown. Other faces, endings or oxygen contents can give very different values."], "caution": "Some of these results are doubtful; see the notes after them.", "substrate": {"formula": "GeS", "space_group": "Pnma", "lattice_lengths_A": [10.519, 3.602, 4.409], "face": "(100)", "cells_in_the_ending": 1, "outer_planes_before_relaxing": "GeS, GeS at 2.5 Å", "on_the_relaxed_bare_face": "each element's outermost atom lies at a depth of 0.0 Å for Ge and 0.3 Å for S", "hse06_gap_eV": 1.69, "r2scan_rvv10_gap_without_spin_orbit_coupling_eV": 1.3, "spin_orbit_coupling_included": true, "bare_ionisation_energy_eV": 5.16, "bare_electron_affinity_eV": 3.47}, "film": {"formula": "Lu", "space_group": "P6_3/mmc", "lattice_lengths_A": [3.5, 3.5, 5.46], "face": "(10-10)", "cells_in_the_ending": 1, "outer_planes_before_relaxing": "Lu, Lu at 1.0 Å", "note": "The lattice lengths are the unstrained crystal's, and the bare levels the strained film's.", "bare_work_function_eV": 3.66}, "fit": "5 cells of Lu(10-10) on 6 of GeS(100), with [2-423] along [001], in 95.3 Å² and 160 atoms; the film is strained by +2.2% and −2.4% in the plane and +0.3% along its normal", "values": {"electron_barrier_eV": 0.92, "hole_barrier_eV": 0.77, "work_of_separation_J_per_m2": 2.7, "shortest_distance_across_A": 2.49, "interface_dipole_eV": -0.72}, "standard_errors": {}, "definitions": {"electron_barrier_eV": "The substrate's conduction edge less the Fermi level.", "hole_barrier_eV": "The Fermi level less the substrate's valence edge.", "work_of_separation_J_per_m2": "The energy to part the interface into two relaxed slabs, with the film still strained.", "shortest_distance_across_A": "The shortest distance between an atom of the substrate and one of the film.", "interface_dipole_eV": "How far joining raises the film's levels against the substrate's, from where a common vacuum level puts them."}, "search": ["the learned potential PET-MAD, with D3's dispersion, relaxed 32 placings, and has a work of separation of 2.58 J/m² for this one", "GeS ends, before relaxing and in one cell of its face, in GeS, GeS at 2.5 Å", "Lu ends, before relaxing and in one cell of its face, in Lu, Lu at 1.0 Å"], "other_endings": [], "bonding": "shortest distance across 2.49 Å (Lu–S, the film's atom first); contacts within 1.17 times their covalent radii and 0.7 Å of both atoms' shortest: Lu–S 16.8 per nm² at 2.49–2.81 Å, Lu–Ge 14.7 per nm² at 2.66–3.17 Å", "structure": {"cell_A": [[0.0, 8.819, 0.0], [-10.806, -4.409, 0.0], [0.0, 0.0, 50.4]], "symbols": "Ge S S Ge Ge S S Ge Ge S S Ge Ge S S Ge Ge S S Ge Ge S S Ge Ge S S Ge Ge S S Ge Ge S S Ge Ge S S Ge Ge S S Ge Ge S S Ge Ge S S Ge Ge S S Ge Ge S S Ge Ge S S Ge Ge S S Ge Ge S S Ge Ge S S Ge Ge S S Ge Ge S S Ge Ge S S Ge Ge S S Ge Ge S S Ge Ge S S Ge Ge S S Ge Ge S S Ge Ge S S Ge Ge S S Ge Ge S S Ge Lu Lu Lu Lu Lu Lu Lu Lu Lu Lu Lu Lu Lu Lu Lu Lu Lu Lu Lu Lu Lu Lu Lu Lu Lu Lu Lu Lu Lu Lu Lu Lu Lu Lu Lu Lu Lu Lu Lu Lu", "substrate_atoms": 120, "positions_from_the_learned_potential_A": [[-4.5, 2.65, 7.18], [-6.3, 4.25, 7.49], [-4.5, 2.06, 9.52], [-6.3, 0.46, 9.82], [-4.5, 3.83, 12.55], [-6.3, 2.24, 12.84], [-4.5, 0.03, 14.91], [-6.3, 1.63, 15.21], [-4.5, 2.78, 17.8], [-6.3, 4.38, 18.1], [-4.5, 2.17, 20.17], [-6.3, 0.58, 20.47], [-4.5, 3.83, 23.06], [-6.3, 2.24, 23.36], [-4.5, 0.03, 25.43], [-6.3, 1.63, 25.72], [-4.63, 3.04, 27.88], [-6.33, 4.47, 28.51], [-4.2, 2.1, 30.48], [-5.89, 0.53, 30.74], [-4.5, -1.76, 7.18], [-6.3, -0.16, 7.49], [-4.5, 6.47, 9.52], [-6.3, 4.87, 9.82], [-4.5, -0.58, 12.55], [-6.3, -2.17, 12.84], [-4.5, 4.44, 14.91], [-6.3, 6.03, 15.21], [-4.5, -1.63, 17.8], [-6.3, -0.03, 18.1], [-4.5, 6.58, 20.17], [-6.3, 4.99, 20.47], [-4.5, -0.58, 23.06], [-6.3, -2.17, 23.36], [-4.5, 4.44, 25.43], [-6.3, 6.03, 25.72], [-4.41, -1.38, 29.37], [-6.23, 0.1, 28.49], [-3.98, 6.65, 32.79], [-5.8, 4.96, 32.0], [-0.9, 2.65, 7.18], [-2.7, 4.25, 7.49], [-0.9, 2.06, 9.52], [-2.7, 0.46, 9.82], [-0.9, 3.83, 12.55], [-2.7, 2.24, 12.84], [-0.9, 0.03, 14.91], [-2.7, 1.63, 15.21], [-0.9, 2.78, 17.8], [-2.7, 4.38, 18.1], [-0.9, 2.17, 20.17], [-2.7, 0.58, 20.47], [-0.9, 3.83, 23.06], [-2.7, 2.24, 23.36], [-0.9, 0.03, 25.43], [-2.7, 1.63, 25.72], [-0.8, 2.84, 28.49], [-2.75, 4.48, 28.73], [-10.7, -1.07, 32.68], [-1.41, 0.36, 32.04], [-0.9, 7.06, 7.18], [-2.7, -0.16, 7.49], [-0.9, 6.47, 9.52], [-2.7, 4.87, 9.82], [-0.9, 8.24, 12.55], [-2.7, 6.64, 12.84], [-0.9, 4.44, 14.91], [-2.7, 6.03, 15.21], [-0.9, 7.19, 17.8], [-2.7, -0.03, 18.1], [-0.9, 6.58, 20.17], [-2.7, 4.99, 20.47], [-0.9, 8.24, 23.06], [-2.7, 6.64, 23.36], [-0.9, 4.44, 25.43], [-2.7, 6.03, 25.72], [-0.92, 7.19, 28.63], [-2.68, -0.13, 28.57], [-1.08, 6.99, 31.25], [-3.61, 4.33, 30.88], [-8.11, -1.76, 7.18], [-9.9, -0.16, 7.49], [-8.1, -2.35, 9.52], [-9.9, -3.95, 9.82], [-8.1, -0.58, 12.55], [-9.91, -2.17, 12.84], [-8.1, 4.44, 14.91], [-9.91, -2.78, 15.21], [-8.1, -1.63, 17.8], [-9.91, -0.03, 18.1], [-8.1, -2.24, 20.17], [-9.91, -3.83, 20.47], [-8.1, -0.58, 23.06], [-9.91, -2.17, 23.36], [-8.1, 4.44, 25.43], [-9.91, -2.78, 25.72], [-8.12, -1.44, 28.28], [-9.84, -0.02, 28.75], [-7.07, -2.12, 31.09], [-10.64, -2.84, 30.57], [-8.11, 2.65, 7.18], [-9.9, 4.25, 7.49], [-8.1, 2.06, 9.52], [-9.9, 0.46, 9.82], [-8.1, 3.83, 12.55], [-9.91, 2.24, 12.84], [-8.1, 0.03, 14.91], [-9.91, 1.63, 15.21], [-8.1, 2.78, 17.8], [-9.91, 4.38, 18.1], [-8.1, 2.17, 20.17], [-9.91, 0.58, 20.47], [-8.1, 3.83, 23.06], [-9.91, 2.24, 23.36], [-8.1, 0.03, 25.43], [-9.91, 1.63, 25.72], [-8.07, 3.01, 29.0], [-9.98, 4.44, 28.76], [-7.98, 3.45, 31.66], [-8.16, 1.07, 31.98], [-8.25, 1.35, 43.22], [-5.01, 0.9, 42.21], [-9.33, 0.02, 40.35], [-6.09, -0.42, 39.31], [-8.21, 1.38, 37.35], [-5.02, 0.95, 36.2], [-9.24, 0.14, 34.5], [-6.09, -0.65, 33.27], [-6.09, 4.0, 43.22], [-2.85, 3.54, 42.21], [-7.17, 2.67, 40.35], [-3.93, 2.23, 39.31], [-6.09, 3.97, 37.46], [-2.8, 3.51, 36.33], [-7.03, 2.82, 34.22], [-3.8, 2.16, 33.09], [-10.41, -1.3, 43.22], [-7.17, -1.75, 42.21], [-0.68, 1.79, 40.35], [-8.25, -3.07, 39.31], [-10.38, -1.28, 37.42], [-7.23, -1.78, 36.29], [-0.71, 1.75, 34.57], [-8.74, -2.89, 32.83], [-1.76, 0.47, 43.22], [-9.33, 4.43, 42.21], [-2.85, -0.86, 40.35], [-10.42, 3.11, 39.31], [-1.75, 0.48, 37.46], [-9.28, 4.4, 36.24], [-2.74, -0.76, 34.53], [-10.18, 3.01, 33.19], [-3.92, 6.64, 43.22], [-0.69, 6.19, 42.21], [-5.01, 5.32, 40.35], [-1.77, 4.87, 39.31], [-3.93, 6.69, 37.43], [-0.7, 6.21, 36.29], [-4.92, 5.21, 34.74], [-1.82, 5.04, 33.1]], "relaxed_positions_A": [[-4.5, 2.65, 7.18], [-6.3, 4.25, 7.49], [-4.5, 2.06, 9.52], [-6.3, 0.46, 9.82], [-4.5, 3.83, 12.55], [-6.3, 2.24, 12.84], [-4.5, 0.03, 14.91], [-6.3, 1.63, 15.21], [-4.5, 2.78, 17.8], [-6.3, 4.38, 18.1], [-4.5, 2.17, 20.17], [-6.3, 0.58, 20.47], [-4.5, 3.83, 23.06], [-6.3, 2.24, 23.36], [-4.5, 0.03, 25.43], [-6.3, 1.63, 25.72], [-4.66, 2.99, 27.91], [-6.39, 4.41, 28.49], [-4.3, 2.1, 30.55], [-5.99, 0.49, 30.78], [-4.5, -1.76, 7.18], [-6.3, -0.16, 7.49], [-4.5, 6.47, 9.52], [-6.3, 4.87, 9.82], [-4.5, -0.58, 12.55], [-6.3, -2.17, 12.84], [-4.5, 4.44, 14.91], [-6.3, 6.03, 15.21], [-4.5, -1.63, 17.8], [-6.3, -0.03, 18.1], [-4.5, 6.58, 20.17], [-6.3, 4.99, 20.47], [-4.5, -0.58, 23.06], [-6.3, -2.17, 23.36], [-4.5, 4.44, 25.43], [-6.3, 6.03, 25.72], [-4.42, -1.32, 29.3], [-6.27, 0.16, 28.5], [-3.9, 6.67, 32.74], [-5.85, 4.84, 31.98], [-0.9, 2.65, 7.18], [-2.7, 4.25, 7.49], [-0.9, 2.06, 9.52], [-2.7, 0.46, 9.82], [-0.9, 3.83, 12.55], [-2.7, 2.24, 12.84], [-0.9, 0.03, 14.91], [-2.7, 1.63, 15.21], [-0.9, 2.78, 17.8], [-2.7, 4.38, 18.1], [-0.9, 2.17, 20.17], [-2.7, 0.58, 20.47], [-0.9, 3.83, 23.06], [-2.7, 2.24, 23.36], [-0.9, 0.03, 25.43], [-2.7, 1.63, 25.72], [-0.9, 2.91, 28.23], [-2.8, 4.46, 28.68], [-11.04, -1.24, 32.7], [-1.12, 0.38, 32.04], [-0.9, 7.06, 7.18], [-2.7, -0.16, 7.49], [-0.9, 6.47, 9.52], [-2.7, 4.87, 9.82], [-0.9, 8.24, 12.55], [-2.7, 6.64, 12.84], [-0.9, 4.44, 14.91], [-2.7, 6.03, 15.21], [-0.9, 7.19, 17.8], [-2.7, -0.03, 18.1], [-0.9, 6.58, 20.17], [-2.7, 4.99, 20.47], [-0.9, 8.24, 23.06], [-2.7, 6.64, 23.36], [-0.9, 4.44, 25.43], [-2.7, 6.03, 25.72], [-0.96, 7.15, 28.57], [-2.68, -0.1, 28.5], [-0.96, 6.96, 31.19], [-3.64, 4.34, 30.88], [-8.11, -1.76, 7.18], [-9.9, -0.16, 7.49], [-8.1, -2.35, 9.52], [-9.9, -3.95, 9.82], [-8.1, -0.58, 12.55], [-9.91, -2.17, 12.84], [-8.1, 4.44, 14.91], [-9.91, -2.78, 15.21], [-8.1, -1.63, 17.8], [-9.91, -0.03, 18.1], [-8.1, -2.24, 20.17], [-9.91, -3.83, 20.47], [-8.1, -0.58, 23.06], [-9.91, -2.17, 23.36], [-8.1, 4.44, 25.43], [-9.91, -2.78, 25.72], [-8.22, -1.29, 27.87], [-9.91, 0.03, 28.61], [-6.84, -2.19, 30.98], [-10.73, -2.77, 30.23], [-8.11, 2.65, 7.18], [-9.9, 4.25, 7.49], [-8.1, 2.06, 9.52], [-9.9, 0.46, 9.82], [-8.1, 3.83, 12.55], [-9.91, 2.24, 12.84], [-8.1, 0.03, 14.91], [-9.91, 1.63, 15.21], [-8.1, 2.78, 17.8], [-9.91, 4.38, 18.1], [-8.1, 2.17, 20.17], [-9.91, 0.58, 20.47], [-8.1, 3.83, 23.06], [-9.91, 2.24, 23.36], [-8.1, 0.03, 25.43], [-9.91, 1.63, 25.72], [-8.11, 2.95, 29.09], [-10.01, 4.39, 28.65], [-7.99, 3.65, 31.63], [-8.29, 0.61, 32.12], [-8.05, 1.35, 43.38], [-4.81, 0.89, 42.37], [-9.13, 0.02, 40.51], [-5.89, -0.42, 39.47], [-8.04, 1.32, 37.36], [-4.86, 0.98, 36.2], [-9.31, 0.04, 34.51], [-6.05, -0.79, 33.24], [-5.89, 3.99, 43.38], [-2.65, 3.54, 42.37], [-6.97, 2.67, 40.51], [-3.73, 2.22, 39.47], [-5.87, 3.95, 37.53], [-2.58, 3.54, 36.41], [-6.92, 2.65, 34.0], [-3.43, 2.13, 32.97], [-10.21, -1.3, 43.38], [-6.97, -1.75, 42.37], [-0.49, 1.78, 40.51], [-8.06, -3.07, 39.47], [-10.2, -1.33, 37.53], [-7.03, -1.79, 36.43], [-0.49, 1.56, 34.67], [-8.86, -2.69, 32.37], [-1.56, 0.46, 43.38], [-9.14, 4.42, 42.37], [-2.65, -0.86, 40.51], [-10.22, 3.1, 39.47], [-1.61, 0.46, 37.54], [-9.03, 4.34, 36.35], [-2.66, -0.81, 34.52], [-10.04, 2.92, 33.1], [-3.73, 6.64, 43.38], [-0.49, 6.19, 42.37], [-4.81, 5.31, 40.51], [-1.57, 4.87, 39.47], [-3.8, 6.67, 37.45], [-0.53, 6.27, 36.37], [-4.79, 5.1, 34.69], [-1.78, 5.13, 33.06]], "largest_force_eV_per_A": 0.025}, "notes_on_the_results": {"warnings": ["The joined cell has rearranged, moving an atom of S in GeS by 2.3 Å and an atom of Lu in Lu by 1.4 Å, and another search could end elsewhere.", "The crystals have begun to react or mix, and the values include that. These atoms have lost at least half of their shortest bonds to their own crystal, and are bonded to the other: 1 Ge of GeS (from S to Lu)."]}, "run_times": ["structure search with the learned potential PET-MAD and D3 (160 atoms): 289 s on 16 vCPUs (Intel Xeon).", "r²SCAN+rVV10 potentials and edges of a bulk crystal in our DFT code (8 atoms): 6 s on 16 vCPUs (Intel Xeon).", "HSE06 band edges of a bulk crystal in our DFT code (8 atoms): 6 s on 16 vCPUs (AMD EPYC).", "r²SCAN+rVV10 relaxation of a slab in our DFT code, 4 runs (40 to 160 atoms): 1,050 to 3,869 s each on 16 vCPUs (Intel Xeon).", "r²SCAN+rVV10 single point of a slab in our DFT code (160 atoms): 972 s on 60 vCPUs (Intel Xeon).", "r²SCAN+rVV10 relaxation of a slab in our DFT code (120 atoms): 99 s on 16 vCPUs (Intel Xeon).", "r²SCAN+rVV10 single point of a slab in our DFT code (120 atoms): 254 s on 16 vCPUs (Intel Xeon).", "r²SCAN+rVV10 single point of a slab in our DFT code (40 atoms): 181 s on 16 vCPUs (Intel Xeon)."]}